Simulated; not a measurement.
{"material": "amorphous Si₆₈Sr₃₂ oxynitride with 14% N", "family": "silicate, aluminate and oxynitride glasses", "design": {"Al": 0, "Mg": 0, "Sr": 32, "La": 0, "Y": 0, "Sc": 0, "Ta": 0, "Ti": 0, "nitrogen": 14}, "nominal_atomic_percent": {"Si": 26.46, "Sr": 12.45, "O": 52.54, "N": 8.55}, "method": "One small cell of this glass, which a learned potential quenched from the melt. r²SCAN in the DFT code relaxed the atoms without spin, in a cell whose volume the potential had set, and HSE06 was run on the result. A gap lies between a cell's highest filled and lowest empty levels at Γ, so tail and defect states count. The formation energy is from the elements' crystals and O₂ and N₂ molecules, with no correction. The quench is many orders of magnitude faster than any real melt's, and the glass has no hydrogen or pores, so a deposited film may be denser or lighter. This composition may crystallise, unmix or lose nitrogen when it is really melted.", "check_against_measurements": "None of these values has been checked against measurements.", "atoms_in_the_cell": {"N": 6, "O": 41, "Si": 20, "Sr": 10}, "shows_crystalline_order": false, "formation_energy_ev_per_atom": -2.813, "r2scan_gap_ev": 3.615, "hse06_gap_ev": 4.522, "relaxation": {"converged": true, "steps": 8, "energy_change_ev": -0.104, "largest_force_left_ev_per_angstrom": 0.051}, "structure_from_the_learned_potential": {"cubic_cell_side_angstrom": 10.411, "positions_angstrom": {"N": [[0.773, 0.03, 3.793], [0.596, 2.008, 6.793], [8.327, 6.933, 2.636], [10.015, 9.828, 6.269], [9.911, 7.672, 7.979], [2.295, 10.108, 7.541]], "O": [[9.401, 4.975, 8.454], [10.317, 0.21, 8.84], [3.318, 1.483, 3.688], [9.482, 7.201, 5.301], [8.767, 6.774, 10.329], [7.58, 9.026, 0.65], [9.516, 3.704, 5.127], [8.702, 1.335, 4.515], [4.807, 0.563, 8.75], [5.904, 6.34, 6.294], [3.912, 9.24, 5.432], [4.089, 4.823, 7.391], [3.975, 6.83, 3.089], [5.814, 1.567, 3.308], [0.172, 9.477, 1.216], [1.134, 2.713, 4.117], [4.071, 7.84, 0.558], [6.794, 0.314, 7.052], [1.44, 4.491, 5.999], [5.37, 6.513, 8.959], [2.546, 0.917, 9.868], [2.538, 8.987, 2.216], [0.853, 6.21, 9.838], [4.306, 5.207, 0.601], [6.391, 6.628, 0.983], [7.196, 1.229, 9.536], [8.735, 9.281, 3.997], [1.521, 7.958, 6.033], [5.904, 2.817, 7.691], [3.602, 7.513, 7.405], [8.961, 3.018, 2.456], [5.2, 9.136, 2.601], [1.529, 1.414, 1.818], [3.317, 2.378, 7.73], [4.575, 3.006, 5.411], [7.167, 3.743, 4.411], [3.407, 2.913, 0.802], [4.43, 3.898, 2.984], [0.802, 2.957, 10.35], [2.066, 4.845, 2.168], [0.443, 7.788, 3.251]], "Si": [[5.023, 6.566, 0.126], [6.257, 1.252, 8.223], [0.542, 0.459, 7.365], [9.256, 7.733, 3.734], [3.243, 0.856, 8.378], [9.819, 6.404, 9.073], [4.627, 2.476, 3.84], [7.826, 7.492, 1.096], [3.98, 8.185, 2.247], [4.78, 6.365, 7.427], [10.327, 8.11, 6.444], [9.692, 0.044, 4.692], [2.905, 8.782, 6.532], [4.482, 3.28, 6.993], [2.042, 2.112, 0.468], [1.733, 1.404, 3.439], [3.479, 4.316, 1.676], [8.508, 2.941, 4.004], [0.604, 3.166, 5.611], [0.963, 9.217, 2.568]], "Sr": [[1.549, 8.645, 9.823], [1.435, 4.216, 8.358], [10.197, 4.909, 1.398], [6.135, 5.798, 3.591], [5.753, 0.414, 1.066], [7.842, 4.73, 6.668], [2.076, 6.072, 4.346], [6.064, 10.013, 4.745], [9.437, 1.18, 0.59], [8.227, 9.382, 8.598]]}}, "structure_relaxed_by_dft": {"cubic_cell_side_angstrom": 10.411, "positions_angstrom": {"N": [[0.779, 0.043, 3.778], [0.549, 2.019, 6.808], [8.346, 6.947, 2.624], [10.003, 9.824, 6.257], [9.934, 7.66, 7.966], [2.265, 10.088, 7.544]], "O": [[9.387, 4.972, 8.511], [10.29, 0.186, 8.85], [3.335, 1.451, 3.656], [9.474, 7.223, 5.271], [8.728, 6.868, 10.282], [7.559, 9.067, 0.685], [9.567, 3.753, 5.105], [8.749, 1.373, 4.549], [4.788, 0.521, 8.712], [5.941, 6.325, 6.338], [3.933, 9.214, 5.458], [4.119, 4.794, 7.408], [3.991, 6.828, 3.094], [5.825, 1.592, 3.305], [0.177, 9.473, 1.21], [1.174, 2.715, 4.129], [4.1, 7.862, 0.574], [6.807, 0.269, 7.064], [1.476, 4.482, 6.018], [5.37, 6.532, 8.975], [2.533, 0.931, 9.854], [2.554, 8.986, 2.224], [0.821, 6.244, 9.871], [4.296, 5.231, 0.614], [6.399, 6.641, 0.999], [7.161, 1.216, 9.547], [8.761, 9.322, 3.937], [1.52, 7.961, 6.011], [5.891, 2.764, 7.662], [3.576, 7.461, 7.399], [8.976, 3.005, 2.456], [5.211, 9.144, 2.629], [1.521, 1.433, 1.807], [3.299, 2.359, 7.712], [4.549, 2.984, 5.402], [7.211, 3.763, 4.431], [3.402, 2.936, 0.777], [4.41, 3.895, 2.976], [0.797, 2.955, 10.328], [2.049, 4.844, 2.145], [0.46, 7.801, 3.234]], "Si": [[5.032, 6.583, 0.147], [6.252, 1.209, 8.218], [0.49, 0.465, 7.371], [9.272, 7.764, 3.711], [3.227, 0.841, 8.364], [9.81, 6.416, 9.082], [4.613, 2.472, 3.826], [7.819, 7.526, 1.099], [3.998, 8.193, 2.265], [4.788, 6.346, 7.442], [10.32, 8.11, 6.431], [9.702, 0.063, 4.688], [2.898, 8.762, 6.536], [4.466, 3.25, 6.987], [2.04, 2.125, 0.454], [1.739, 1.409, 3.424], [3.467, 4.327, 1.673], [8.549, 2.967, 4.01], [0.633, 3.173, 5.615], [0.981, 9.225, 2.558]], "Sr": [[1.519, 8.653, 9.797], [1.44, 4.264, 8.37], [10.184, 4.885, 1.363], [6.172, 5.791, 3.606], [5.722, 0.412, 1.068], [7.843, 4.599, 6.734], [2.07, 6.065, 4.331], [6.06, 10.024, 4.768], [9.42, 1.16, 0.601], [8.181, 9.323, 8.627]]}}, "run_times": ["a learned potential's quench at 7 K/ps in LAMMPS, 4 melts to a run, 4 runs (398 to 401 atoms): 2,812 to 3,632 s each on 4 vCPUs (AMD EPYC).", "a learned potential's quench of 6 small cells in LAMMPS (77 atoms): 198 s on 4 vCPUs (AMD EPYC).", "r²SCAN relaxation, 6 runs (77 to 82 atoms): 27 to 88 s each on 16 vCPUs (AMD EPYC, Intel Xeon).", "r²SCAN single point, 6 runs (77 to 82 atoms): 5 to 9 s each on 16 vCPUs (AMD EPYC, Intel Xeon).", "HSE06 single point, 6 runs (77 to 82 atoms): 12 to 34 s each on 16 vCPUs (AMD EPYC, Intel Xeon)."]}